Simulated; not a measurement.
{"formula": "RaCuOsO5", "space_group": "C2/c", "property": "orbital make-up of the electronic states", "method": {"name": "r²SCAN+U (U = 3 eV on Cu), with Löwdin's projections of the states", "program": "our DFT code", "known_error": "In our tests on eleven compounds of Cr to Ni, VASP's U, which acts on other orbitals than our DFT code's, gave the d states 1 to 9 points more of the valence edge, in one made the lowest empty state another band's, and moved the d states' centre up by up to 0.4 eV and the anion's p down by up to 0.6 in the five where those were compared, while another choice of orbitals often changes a share by 10 to 60% of itself."}, "notes": ["Our DFT code projects the states on free atoms' orbitals, made orthogonal by Löwdin's method, and our own script averages over energy, so counts and shares are approximate.", "A shell's centre is the mean energy of the middle 80% of its filled states, over all its element's atoms, and its marks are the means around their 10% and 90% points. Its count includes its share of the bonds, so a formally empty shell has one too.", "What a shell has below the lowest energy that is counted, as in the 2s bands of N, O and F, is left out, so its count can be short.", "Energies are from the Fermi level, and states are counted down to −12 eV. A shell may have gaps between its marks, so its centre is a mean and needn't be a level. Weight in a distant band can pull a mark far out, and the centre too.", "The U lowers the filled states of the shell that it acts on and raises the empty ones, so these figures depend on its size.", "Densities of states are of both spins, and are converged to about 5%, except beside narrow peaks and in dips. Those at the Fermi level are averaged over about 0.1 eV, so beside a steep edge they take in its tail.", "The rest of the states lies in shells that aren't named, such as most elements' outer s, or in no orbital, as between the atoms. Most metals' empty p shells aren't projected on, so their neighbours' counts and shares take in part of that weight.", "The empty d shell of Ra is projected on for the shares, and not for the counts.", "The d shell of Ra is wide enough to take in part of the neighbours' states, so its weight at the Fermi level can be too high.", "These states are calculated without spin–orbit coupling, which would split Os 5d.", "The remaining notes are on the crystal's structure and ground state.", "Nearly all the compounds of Ra from which the hull is built are copies of like elements' compounds, so a missing competing phase is likelier than usual.", "r²SCAN+U can choose the wrong magnetic order, or give one to a crystal that really has none."], "caution": "The crystal's structure or ground state is in some doubt; see the notes after the results.", "structure": {"cell": {"a": 6.739, "b": 9.639, "c": 7.338, "beta": 107.78}, "sites": [["Ra", "4e", 0, 0.3398, 0.25], ["Cu", "4e", 0, 0.6881, 0.25], ["Os", "4a", 0, 0, 0], ["O", "4e", 0, 0.0498, 0.25], ["O", "8f", 0.087, 0.1793, 0.5847], ["O", "8f", 0.22, 0.4376, 0.9351]], "relaxed_in": "r²SCAN+U (U = 3 eV on Cu)", "starting_structure": "a guess, made by putting other elements into another crystal's structure, with its cell estimated from like compounds, by learned potentials and a fit to DFT's volumes"}, "values": {"filled_shells": {"Cu 3d": {"electrons_per_atom": 9.6, "centre_eV": -2.3, "lower_mark_eV": -4.4, "upper_mark_eV": -1.1}, "Os 5d": {"electrons_per_atom": 5.0, "centre_eV": -5.95, "lower_mark_eV": -8.3, "upper_mark_eV": -1.3}, "O 2p": {"electrons_per_atom": 5.0, "centre_eV": -4.1, "lower_mark_eV": -7.4, "upper_mark_eV": -1.5}}, "states_at_the_fermi_level_per_eV_per_atom": 0.19, "mean_states_per_eV_per_atom_in_ranges_from_the_fermi_level": {"−1.5 to 0 eV": 0.49, "−0.3 to 0 eV": 0.3, "0 to 0.3 eV": 0.34, "0 to 1.5 eV": 0.42}, "shares_at_the_fermi_level_percent": {"O 2p": 45, "Os 5d": 40, "Cu 3d": 9, "Ra 6d": 2, "the rest": 4}, "states_at_the_fermi_level_per_eV_per_atom_of_its_element": {"Ra 6d": 0.033, "Cu 3d": 0.13, "Os 5d": 0.62, "O 2p": 0.14}}, "ground_state": {"method": "r²SCAN+U", "program": "our DFT code", "energy_above_hull_meV_per_atom": 52, "magnetic_order": "antiferromagnetic"}, "notes_on_the_results": {"notes": ["Within 1.5 eV of the Fermi level the density of states, per eV and atom and averaged over about 0.1 eV, is highest (0.98) at the lower end of that range. Within 1.5 eV of the Fermi level it is lowest (0.003) at the upper end of that range.", "The remaining notes are on the crystal's structure and ground state.", "The crystal comes out as a metal with its U, which suits insulators: a U favours moments, and an order of charges or orbitals that would open a gap can be missed.", "Spin–orbit coupling takes the ground state's density of states at the Fermi level from 0.19 to 0.28 per eV per atom."]}, "run_times": {"this_property": ["Our DFT code, r²SCAN+U single point with density of states, 2 runs (32 atoms, 120 k-points, 700-point k-mesh for the density of states, spin-polarised): 4.7 to 6.4 min each on 16 vCPUs (Intel Xeon).", "Of these, the runs added for the analysis of the shells (methods run: r²SCAN+U) used 75 vCPU-minutes.", "Of these, the runs added for the analysis of the Fermi level (methods run: r²SCAN+U) used 1.7 vCPU-hours.", "A calculation may also rest on runs that weren't added for it."]}}